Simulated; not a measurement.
{"series": "Clean interfaces of tetragonal WSi2(110) with liners and caps", "what_changes": "the partner, with the strain and turn that fit it", "about": "These values are gathered from the members' own records, and the series may have further members that aren't given here. A pair of members is compared in the methods that have both. The methods disagree on it if two put it in opposite orders, each by more than any stated margin, and it's otherwise too close to tell if one is within that margin. Signs are counted likewise. A percentage is null where the mean size is within the margin. Agreement between methods doesn't show that they're right.", "quantities": [{"quantity": "the work of adhesion, in J/m²", "methods_and_checks": ["The other methods are single points on those structures, scaled to their own volumes of the wire. This sort missed its lab check, of works of adhesion. Differences between pairs were off by 1.35 J/m², or 143% of their measured size. Ours was the weakest of the one to three interfaces that we calculated for a pair. Those are at 0 K, and their bare faces can be far more reactive than real ones, while most measurements were made hot."], "members": [{"member": "coincidence interface of tetragonal WSi2(110) with N-terminated TiN(111)", "note": "The searches didn't all end on one form, so a lower one may have been missed. For the cell that is parted in the wire the DFT code warned of lost_moment (in PBEsol). ", "r²SCAN": 2.51, "r²SCAN+rVV10": 3.05, "PBEsol": 3.02, "RPBE": 1.96}, {"member": "coincidence interface of tetragonal WSi2(110) with Si-terminated 3C-SiC(111)", "r²SCAN": 3.45, "r²SCAN+rVV10": 3.95, "PBEsol": 3.92, "RPBE": 3.14}, {"member": "coincidence interface of tetragonal WSi2(110) with Ti-terminated TiN(111)", "note": "For the parted cell the DFT code warned of lost_moment (in PBEsol) and unconfirmed_state (in r²SCAN, r²SCAN+rVV10, PBEsol and RPBE).", "r²SCAN": 4.49, "r²SCAN+rVV10": 5.02, "PBEsol": 4.66, "RPBE": 3.92}, {"member": "coincidence interface of tetragonal WSi2(110) with Ta-terminated WC-type TaN(0001)", "r²SCAN": 4.76, "r²SCAN+rVV10": 5.36, "PBEsol": 4.96, "RPBE": 4.17}], "agreement": {"margin": 0.05, "all methods": {"on_each_member's_sign": {"agree": 4, "disagree": 0}, "on_each_pair's_order": {"agree": 6, "disagree": 0}}, "r²SCAN+rVV10 against r²SCAN": {"on_each_member's_sign": {"agree": 4, "disagree": 0}, "on_each_pair's_order": {"agree": 6, "disagree": 0}, "mean_difference": 0.542, "mean_absolute_difference_as_percent_of_the_mean_size": 14.3, "mean_absolute_difference_in_changes_between_members_as_percent_of_their_mean_size": 4.0}, "PBEsol against r²SCAN": {"on_each_member's_sign": {"agree": 4, "disagree": 0}, "on_each_pair's_order": {"agree": 6, "disagree": 0}, "mean_difference": 0.338, "mean_absolute_difference_as_percent_of_the_mean_size": 8.9, "mean_absolute_difference_in_changes_between_members_as_percent_of_their_mean_size": 16.6}, "RPBE against r²SCAN": {"on_each_member's_sign": {"agree": 4, "disagree": 0}, "on_each_pair's_order": {"agree": 6, "disagree": 0}, "mean_difference": -0.505, "mean_absolute_difference_as_percent_of_the_mean_size": 13.3, "mean_absolute_difference_in_changes_between_members_as_percent_of_their_mean_size": 11.0}}}]}